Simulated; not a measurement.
{"series": "Adsorption of CoCp2 on fluorinated crystalline oxides", "what_changes": "the oxide", "about": "These values are gathered from the members' own records, and the series may have further members that aren't given here. A pair of members is compared in the methods that have both. The methods disagree on it if two put it in opposite orders, each by more than any stated margin, and it's otherwise too close to tell if one is within that margin. Signs are counted likewise. A percentage is null where the mean size is within the margin. Agreement between methods doesn't show that they're right.", "quantities": [{"quantity": "adsorption energy, in eV", "methods_and_checks": ["Plane-wave PAW DFT, with one adsorbate in a periodic slab's cell. A learned potential proposed the poses, r²SCAN+rVV10 relaxed the best, and the other functionals took its lowest structure, which they relaxed again on metals and left as it was elsewhere, so another form may be lower in them. Each value is for the lowest structure found in which the adsorbate stays whole, counted from the clean slab and the free adsorbate, and is negative for binding. A member that reacted in every start, or in effect in its lowest structure, is missing. Reactions weren't searched for and no barrier was calculated, so a member with no remark on a lower product may be only metastable too. Members can also differ in their cell, as each one's coverage shows, and unlike surfaces in their slab's thickness and in how fully they're ended."], "members": [{"member": "fluorinated α-Al₂O₃(0001), with 15.3 bridging F per nm²", "note": "0.7 per nm²; no bond to the surface; its class is unchecked against measurements", "r²SCAN+rVV10": -0.4, "rev-vdW-DF2": -0.34, "RPBE-D3": -0.42, "HSE06-D3": -0.5, "ωB97M-V": -0.45}, {"member": "α-cristobalite SiO₂(101) with 4.9 F per nm²", "note": "0.6 per nm²; no bond to the surface; its class is unchecked against measurements", "r²SCAN+rVV10": -0.47, "rev-vdW-DF2": -0.37, "RPBE-D3": -0.39, "HSE06-D3": -0.47, "ωB97M-V": -0.5}, {"member": "fluorinated anatase TiO₂(101), with 5.2 terminal F and 5.2 bridging F per nm²", "note": "0.9 per nm²; no bond to the surface; on a denser k-mesh than usual; this state may have a partly filled band, so its energy may depend more than usual on the coverage; its class is unchecked against measurements; its own record has a doubt", "r²SCAN+rVV10": -2.56, "rev-vdW-DF2": -2.59, "RPBE-D3": -2.54}, {"member": "fluorinated wurtzite ZnO(10-10), with 11.9 F per nm²", "note": "0.7 per nm²; no bond to the surface; counted from a metastable form of the clean slab; on a denser k-mesh than usual; this state may have a partly filled band, so its energy may depend more than usual on the coverage; its class is unchecked against measurements; its own record has a doubt", "r²SCAN+rVV10": -1.92, "rev-vdW-DF2": -2.17, "RPBE-D3": -2.13}, {"member": "fluorinated β-Ga₂O₃(010), with 2.9 terminal F and 8.7 bridging F per nm²", "note": "0.7 per nm²; C bonded to the surface's Ga at 2.05 Å, with 1 Ga–F bond of the slab opened; counted from a metastable form of the clean slab; its class is unchecked against measurements", "r²SCAN+rVV10": -1.99, "rev-vdW-DF2": -1.85, "RPBE-D3": -1.68, "HSE06-D3": -1.8, "ωB97M-V": -1.7}, {"member": "fluorinated bixbyite Y₂O₃(111), with 3.1 bridging F per nm²", "note": "0.5 per nm²; C bonded to the surface's Y at 2.96 Å; its class is unchecked against measurements", "r²SCAN+rVV10": -1.26, "rev-vdW-DF2": -1.08, "RPBE-D3": -1.13, "HSE06-D3": -1.41, "ωB97M-V": -1.29}, {"member": "fluorinated monoclinic ZrO₂(-111), with 18.0 F per nm²", "note": "0.8 per nm²; no bond to the surface, with 2 Zr–F bonds of the slab opened; counted from a metastable form of the clean slab; its class is unchecked against measurements; its own record has a doubt", "r²SCAN+rVV10": -1.15, "rev-vdW-DF2": -1.29, "RPBE-D3": -1.45, "HSE06-D3": -1.18}, {"member": "fluorinated bixbyite In₂O₃(111), with 3.4 bridging F per nm²", "note": "0.6 per nm²; no bond to the surface, with 1 In–F bond of the slab opened; on a denser k-mesh than usual; this state may have a partly filled band, so its energy may depend more than usual on the coverage; its class is unchecked against measurements; its own record has a doubt", "r²SCAN+rVV10": -1.52, "rev-vdW-DF2": -1.88, "RPBE-D3": -1.83}, {"member": "fluorinated rutile SnO₂(110), with 4.7 terminal F and 4.7 bridging F per nm²", "note": "0.8 per nm²; no bond to the surface; on a denser k-mesh than usual; this state may have a partly filled band, so its energy may depend more than usual on the coverage; its class is unchecked against measurements; its own record has a doubt", "r²SCAN+rVV10": -3.19, "rev-vdW-DF2": -3.55, "RPBE-D3": -3.42}, {"member": "fluorinated monoclinic HfO₂(-111), with 18.3 F per nm²", "note": "0.8 per nm²; no bond to the surface, with 3 Hf–F bonds of the slab opened; counted from a metastable form of the clean slab; its class is unchecked against measurements", "r²SCAN+rVV10": -0.96, "rev-vdW-DF2": -1.01, "RPBE-D3": -1.13, "HSE06-D3": -0.84, "ωB97M-V": -0.48}], "agreement": {"margin": 0.05, "all methods": {"on_each_member's_sign": {"agree": 10, "disagree": 0}, "on_each_pair's_order": {"agree": 38, "disagree": 3, "too_close_to_tell": 4}}, "rev-vdW-DF2 against r²SCAN+rVV10": {"on_each_member's_sign": {"agree": 10, "disagree": 0}, "on_each_pair's_order": {"agree": 41, "disagree": 2, "too_close_to_tell": 2}, "mean_difference": -0.071, "mean_absolute_difference_as_percent_of_the_mean_size": 10.8, "mean_absolute_difference_in_changes_between_members_as_percent_of_their_mean_size": 22.6}, "RPBE-D3 against r²SCAN+rVV10": {"on_each_member's_sign": {"agree": 10, "disagree": 0}, "on_each_pair's_order": {"agree": 40, "disagree": 3, "too_close_to_tell": 2}, "mean_difference": -0.07, "mean_absolute_difference_as_percent_of_the_mean_size": 11.5, "mean_absolute_difference_in_changes_between_members_as_percent_of_their_mean_size": 23.1}, "HSE06-D3 against r²SCAN+rVV10": {"on_each_member's_sign": {"agree": 6, "disagree": 0}, "on_each_pair's_order": {"agree": 14, "disagree": 0, "too_close_to_tell": 1}, "mean_difference": 0.005, "mean_absolute_difference_as_percent_of_the_mean_size": 9.5, "mean_absolute_difference_in_changes_between_members_as_percent_of_their_mean_size": 22.7}, "ωB97M-V against r²SCAN+rVV10": {"on_each_member's_sign": {"agree": 5, "disagree": 0}, "on_each_pair's_order": {"agree": 7, "disagree": 0, "too_close_to_tell": 3}, "mean_difference": 0.132, "mean_absolute_difference_as_percent_of_the_mean_size": 17.3, "mean_absolute_difference_in_changes_between_members_as_percent_of_their_mean_size": 34.8}}}]}